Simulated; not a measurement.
{"formula": "Fr2KSmF6", "space_group": "Fm-3m", "property": "effective masses", "method": {"name": "r²SCAN without spin–orbit coupling or phonons, as the bare bands' conductivity masses, averaged over each edge's carriers at 300 K", "program": "Our DFT code and BoltzTraP2 26.3.1"}, "notes": ["The distance to the next band is the least at one k-point, among the states within 0.1 eV of the edge.", "Spin–orbit coupling on its heavy atoms can change the masses markedly.", "Real 4f levels, which are left out, can lie within the gap, and then take the place of a band edge.", "Coordinates of k are in the reciprocal axes of the conventional cell.", "The remaining notes are on the crystal's structure and ground state.", "Nearly all the compounds of Fr from which the hull is built are copies of like elements' compounds, so a missing competing phase is likelier than usual.", "Sm is calculated as trivalent, with its 4f electrons held in the core, so their moment and levels are left out. Its PAW file is pslibrary's, regenerated with an added f projector that was set by agreement with VASP.", "Sm's empty 4f level may really lie below the conduction band, and narrow the gap.", "The gap in r²SCAN is usually too narrow, unless a real 4f level lies inside it.", "The ground state's values with spin–orbit coupling are our DFT code's without it, plus the changes that VASP finds in r²SCAN, since our DFT code can't add it with our PAW files that hold 4f electrons in the core."], "caution": "Some of these results are doubtful; see the notes after them.", "structure": {"cell": {"a": 9.615}, "sites": [["Fr", "8c", 0.25, 0.25, 0.25], ["K", "4a", 0, 0, 0], ["Sm", "4b", 0.5, 0.5, 0.5], ["F", "24e", 0.2675, 0, 0]], "relaxed_in": "r²SCAN", "starting_structure": "a guess, made by putting other elements into another crystal's structure, with its cell estimated from like compounds, by learned potentials and a fit to DFT's volumes"}, "values": {"electron_mass_mₑ": 0.43, "electron_density_of_states_mass_mₑ": 0.42, "effective_density_of_conduction_states_at_300_K_per_cm3": 6.9e+18, "conduction_bottom_at": "Γ", "distance_to_the_next_conduction_band_eV": 1.68, "hole_mass_mₑ": 4.6, "hole_density_of_states_mass_mₑ": 34, "effective_density_of_valence_states_at_300_K_per_cm3": 5e+21, "valence_top_at": "near k = (0.3, 0.13, 0)", "distance_to_the_next_valence_band_eV": 0.0}, "ground_state": {"method": "r²SCAN", "program": "our DFT code", "energy_above_hull_meV_per_atom": 0, "magnetic_order_without_4f_moments": "none"}, "notes_on_the_results": {"notes": ["The valence band comes within 0.02 eV of its top at Γ too.", "A check of the slopes at some points suggests that the interpolation makes the holes about 9% too heavy."], "on_the_method": {"known_error": "We have no test on bands as narrow as its holes', whose masses depend strongly on the functional, and whose real carriers often hop as small polarons."}}, "run_times": {"this_property": ["Our DFT code, r²SCAN single point with band energies, 4 runs (10 atoms, 4×4×4 k-mesh): from 8 s (bands at 1 k-point) to 27 s (bands at 84 k-points) on 4 vCPUs (Intel Xeon), summing to 56 s.", "Our DFT code, r²SCAN single point with band energies, 3 runs (10 atoms, 4×4×4 k-mesh): from 12 s (bands at 244 k-points) to 26 s (bands at 320 k-points) on 16 vCPUs (Intel Xeon), summing to 58 s.", "BoltzTraP2, band interpolation and Boltzmann transport (10 atoms, 13 bands, 326 irreducible k-points): 10 s on 4 vCPUs (AMD EPYC).", "Together these used 20 vCPU-minutes."]}}